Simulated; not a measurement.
{"material": "P6/mmm YGa₂(0001) on P2₁/c NdCuS₂(001)", "family": "metals on semiconductors and insulators", "design": {"substrate": "NdCuS2", "film": "YGa2", "fit": 1}, "method": "One abrupt interface between two stoichiometric slabs in vacuum, at 0 K, with the film strained to the substrate. Indices are on the axes of each space group's standard setting. Each crystal was relaxed beforehand in r²SCAN+rVV10 in VASP. The learned potential PET-MAD ranked its faces and endings, and with D3 chose the arrangement, and but for magnetic metals and some other magnets set the film's thinning and inner displacements and each slab's far face, which DFT holds as they are. r²SCAN+rVV10 in our DFT code (PAW, 480 eV, dipole correction) relaxed up to 6 Å on each side of the interface, and the same atoms of each slab alone, for up to three pairs of endings. The values are those of the pair with the highest work of separation less the cost of its two cuts, which is the potential's less what the bare slabs gain in DFT. Band edges are those of the unstrained bulk crystals in HSE06, plus any spin–orbit shift from r²SCAN in VASP, lined up by the atoms' potentials in each slab's middle, and followed to the interface along any field there.", "check_against_measurements": {"summary": "The barriers were compared with published measurements on 249 pairs, whatever face was measured and with a pair's two barriers related by its measured gap, and were 0.45 eV off for electrons and 0.53 for holes (root mean square), with the largest misses on wide gaps. Their differences between two substrates under one metal beat predicting none, though for electrons only narrowly without the gaps of over 5 eV, but those between two metals on one substrate didn't: they were 0.44 eV off against 0.38, though 70% of those measured at 0.2 eV or more had the right sign. The works were compared with those of 62 pairs, mostly from liquid drops on ceramics or glass and then raised by 28% (the median by which the solid metals' calculated surface energies exceed their liquids' measured surface tensions), and were 0.76 J/m² too high on average, most of all on nitrides, SiC and diamond, and their differences were worse than predicting none (1.04 against 0.54 J/m²). The dipole is unchecked. Where two metals' barriers were calculated to differ by 0.65 eV or more, the measured difference was typically a third of that, so a ranking of metals is the calculation's, and may not hold in real contacts. The 25 electron barriers that were calculated at 0.6 eV or less, with 1.5 eV or more for holes, were 0.5 eV too low on average. About a fifth of the library was added after this comparison: most of its magnets, ordered alloys and semimetals, every crystal of over 24 atoms, and those with Pr, Nd or a noble gas. Eleven electron barriers with those metals, seven of them Cr's, were then 0.77 eV off, or 0.43 without Cr on BN, which was 2.2 eV too low. Three more were stopped unfinished.", "properties": {"electron barrier": {"bar": "missed, with an error in a change of substrate of 0.63 eV, against a bar of 0.40 and 1.31 for predicting no change", "least_change_taken_as_resolved": "0.65 eV"}, "hole barrier": {"bar": "missed, with an error in a change of substrate of 0.80 eV, against a bar of 0.40 and 1.71 for predicting no change", "least_change_taken_as_resolved": "0.8 eV"}}, "failed": {"a barrier's change between two metals on one substrate": "an error of 0.44 eV, against a bar of 0.40 and 0.38 for predicting no change", "work of separation": "an error in a change of 1.04 J/m², against a bar of 0.45 and 0.54 for predicting no change"}}, "known_limit": "Against measurements of liquid metals on crystals with a gap, this method's works of separation did worse than predicting no change. They are those of ideal, clean faces, and can be many times the measured ones, above all on diamond, SiC and nitrides.", "warnings": ["The 4f electrons of Nd are held in the core, as for a trivalent atom, by pslibrary's PAW files with an added f projector that was set by agreement with VASP.", "In real NdCuS₂, 4f levels can lie inside this gap, which may then be narrower, and neither code has them.", "Nothing tests how far the two crystals would react in time, or whether this interface could be grown. Other faces, endings or oxygen contents can give very different values."], "caution": "Some of these results are doubtful; see the notes after them.", "substrate": {"formula": "NdCuS2", "space_group": "P2_1/c", "lattice_lengths_A": [6.496, 7.172, 6.826], "face": "(001)", "cells_in_the_ending": 1, "outer_planes_before_relaxing": "S, Cu at 0.4 Å, NdS at 1.4 Å, NdS at 1.9 Å (the cut goes through a plane of S₂, and leaves it partly filled, with S)", "on_the_relaxed_bare_face": "each element's outermost atom lies at a depth of 0.0 Å for S, 1.3 Å for Nd and 1.3 Å for Cu", "hse06_gap_eV": 2.07, "r2scan_rvv10_gap_without_spin_orbit_coupling_eV": 1.39, "spin_orbit_coupling_included": true, "bare_ionisation_energy_eV": 5.77, "bare_electron_affinity_eV": 3.7}, "film": {"formula": "YGa2", "space_group": "P6/mmm", "lattice_lengths_A": [4.164, 4.164, 4.111], "face": "(0001)", "cells_in_the_ending": 1, "outer_planes_before_relaxing": "Y, Ga₂ at 2.1 Å", "on_the_relaxed_bare_face": "each element's outermost atom lies at a depth of 0.0 Å for Y and 1.7 Å for Ga", "note": "The lattice lengths are the unstrained crystal's, and the bare levels the strained film's.", "bare_work_function_eV": 3.43}, "fit": "6 cells of YGa₂(0001) on 2 of NdCuS₂(001), with [1-100] along [010], in 93.2 Å² and 166 atoms; the film is strained by +4.0% and −0.5% in the plane and −1.9% along its normal", "values": {"electron_barrier_eV": 0.59, "hole_barrier_eV": 1.48, "work_of_separation_J_per_m2": 1.89, "shortest_distance_across_A": 2.75, "interface_dipole_eV": -0.86}, "standard_errors": {}, "definitions": {"electron_barrier_eV": "The substrate's conduction edge less the Fermi level.", "hole_barrier_eV": "The Fermi level less the substrate's valence edge.", "work_of_separation_J_per_m2": "The energy to part the interface into two relaxed slabs, with the film still strained.", "shortest_distance_across_A": "The shortest distance between an atom of the substrate and one of the film.", "interface_dipole_eV": "How far joining raises the film's levels against the substrate's, from where a common vacuum level puts them."}, "search": ["the learned potential PET-MAD, with D3's dispersion, relaxed 32 placings of 2 pairs of endings, and has a work of separation of 1.96 J/m² for this one", "NdCuS₂ ends, before relaxing and in one cell of its face, in S, Cu at 0.4 Å, NdS at 1.4 Å, NdS at 1.9 Å (the cut goes through a plane of S₂, and leaves it partly filled, with S)", "YGa₂ ends, before relaxing and in one cell of its face, in Y, Ga₂ at 2.1 Å", "the potential has no spin, and was given La in place of Nd"], "other_endings": ["in the same DFT with YGa₂ ending in Ga₂, Y at 2.1 Å, which ranks 1.00 J/m² behind: electron barrier 0.92 eV, hole barrier 1.15 eV, dipole −0.45 eV and work of separation 0.89 J/m², with a bare work function of 4.16 eV for YGa₂ and Ga–S nearest across (its joined cell's furthest atom, of Cu, moved 1.73 Å; less sure, for a rearranged joined cell)"], "bonding": "shortest distance across 2.75 Å (Y–S, the film's atom first); contacts within 1.17 times their covalent radii and 0.7 Å of both atoms' shortest: Y–S 11.8 per nm² at 2.75–3.02 Å, Y–Cu 4.3 per nm² at 2.89–3.45 Å", "structure": {"cell_A": [[0.0, 7.172, 0.0], [-12.991, 0.0, 0.0], [0.0, 0.0, 50.4]], "symbols": "S Cu Nd S S Nd Cu S S Cu Nd S S Nd Cu S S Cu Nd S S Nd Cu S S Cu Nd S S Nd Cu S S Cu Nd S S Nd Cu S S Cu Nd S S Nd Cu S S Cu Nd S S Nd Cu S S Cu Nd S S Nd Cu S S Cu Nd S S Nd Cu S S Cu Nd S S Nd Cu S S Cu Nd S S Nd Cu S S Cu Nd S S Nd Cu S S Cu Nd S S Nd Cu S S Cu Nd S S Nd Cu S Ga Ga Y Ga Ga Y Ga Ga Y Ga Ga Y Ga Ga Y Ga Ga Y Ga Ga Y Ga Ga Y Ga Ga Y Ga Ga Y Ga Ga Y Ga Ga Y Ga Ga Y Ga Ga Y Ga Ga Y Ga Ga Y Ga Ga Y Ga Ga Y", "substrate_atoms": 112, "positions_from_the_learned_potential_A": [[-3.89, 5.08, 7.66], [-5.52, 4.68, 9.21], [-4.56, 0.26, 9.0], [-0.68, 6.42, 9.28], [-6.24, 2.6, 9.44], [-2.19, 4.09, 9.64], [-0.87, 1.14, 10.78], [-3.09, 1.67, 10.94], [-4.25, 5.56, 11.1], [-6.51, 6.02, 11.49], [-5.11, 3.18, 12.43], [-1.22, 4.41, 12.66], [-0.13, 0.83, 13.0], [-2.72, 6.82, 13.15], [-1.36, 2.46, 14.13], [-3.59, 1.97, 14.52], [-4.71, 5.2, 14.54], [-0.43, 4.71, 14.92], [-5.58, 0.37, 15.86], [-1.68, 6.35, 16.04], [-0.59, 2.76, 16.4], [-3.19, 3.96, 16.57], [-1.83, 1.12, 17.51], [-4.06, 1.62, 17.9], [-5.18, 5.56, 17.92], [-0.9, 6.05, 18.31], [-6.05, 3.22, 19.25], [-2.15, 4.41, 19.42], [-1.06, 0.83, 19.78], [-3.66, 6.8, 19.95], [-2.3, 2.46, 20.89], [-4.53, 1.97, 21.28], [-5.65, 5.2, 21.3], [-1.37, 4.71, 21.69], [-0.02, 0.37, 22.63], [-2.62, 6.35, 22.8], [-1.53, 2.76, 23.16], [-4.13, 3.96, 23.33], [-2.77, 1.12, 24.27], [-5.0, 1.62, 24.66], [-6.12, 5.56, 24.68], [-1.84, 6.05, 25.07], [-0.41, 3.24, 26.08], [-3.01, 4.52, 26.39], [-1.98, 0.82, 26.6], [-4.65, 6.83, 26.69], [-3.3, 2.52, 27.38], [-5.27, 1.94, 28.36], [-0.0, 5.15, 28.41], [-2.09, 4.31, 28.85], [-0.98, 0.56, 29.35], [-3.1, 6.08, 30.15], [-2.64, 2.65, 30.57], [-5.19, 4.18, 30.18], [-4.28, 0.99, 30.3], [-5.95, 7.02, 31.55], [-10.39, 5.08, 7.66], [-12.02, 4.68, 9.21], [-11.06, 0.26, 9.0], [-7.17, 6.42, 9.28], [-12.74, 2.6, 9.44], [-8.69, 4.09, 9.64], [-7.37, 1.14, 10.78], [-9.59, 1.67, 10.94], [-10.75, 5.56, 11.1], [-0.01, 6.02, 11.49], [-11.61, 3.18, 12.43], [-7.72, 4.41, 12.66], [-6.62, 0.83, 13.0], [-9.22, 6.82, 13.15], [-7.86, 2.46, 14.13], [-10.08, 1.97, 14.52], [-11.2, 5.2, 14.54], [-6.93, 4.71, 14.92], [-12.07, 0.37, 15.86], [-8.18, 6.35, 16.04], [-7.08, 2.76, 16.4], [-9.68, 3.96, 16.57], [-8.33, 1.12, 17.51], [-10.55, 1.62, 17.9], [-11.67, 5.56, 17.92], [-7.4, 6.05, 18.31], [-12.54, 3.22, 19.25], [-8.65, 4.41, 19.42], [-7.55, 0.83, 19.78], [-10.15, 6.8, 19.95], [-8.8, 2.46, 20.89], [-11.02, 1.97, 21.28], [-12.14, 5.2, 21.3], [-7.87, 4.71, 21.69], [-6.52, 0.37, 22.63], [-9.12, 6.35, 22.8], [-8.02, 2.76, 23.16], [-10.62, 3.96, 23.33], [-9.27, 1.12, 24.27], [-11.49, 1.62, 24.66], [-12.61, 5.56, 24.68], [-8.34, 6.05, 25.07], [-7.01, 3.29, 26.16], [-9.6, 4.38, 26.03], [-8.41, 0.82, 26.5], [-11.0, 6.72, 26.69], [-9.59, 2.59, 27.7], [-11.79, 1.89, 28.07], [-6.57, 5.42, 28.21], [-8.28, 4.11, 29.12], [-7.74, 0.84, 29.43], [-9.74, 6.04, 29.42], [-7.87, 3.34, 31.39], [-11.13, 3.72, 30.04], [-10.16, 7.13, 31.33], [-12.17, 1.24, 31.52], [-10.09, 4.72, 42.74], [-12.26, 3.55, 42.74], [-10.09, 2.34, 40.98], [-10.09, 4.72, 38.96], [-12.25, 3.55, 38.98], [-10.1, 2.36, 37.03], [-10.06, 4.67, 34.88], [-12.26, 3.56, 34.98], [-9.99, 2.21, 33.12], [-1.43, 4.72, 42.74], [-3.6, 3.55, 42.74], [-1.43, 2.34, 40.98], [-1.43, 4.72, 38.96], [-3.59, 3.55, 38.98], [-1.49, 2.38, 36.98], [-1.46, 4.75, 34.74], [-3.61, 3.58, 35.01], [-1.25, 2.35, 32.95], [-12.26, 1.14, 42.74], [-1.43, 7.14, 42.74], [-12.25, 5.93, 40.98], [-12.25, 1.14, 38.96], [-1.43, 7.14, 38.98], [-12.3, 5.87, 37.01], [-12.26, 1.15, 35.23], [-1.44, 0.01, 34.91], [-12.18, 6.09, 33.13], [-5.76, 4.72, 42.74], [-7.93, 3.55, 42.74], [-5.76, 2.34, 40.98], [-5.76, 4.72, 38.96], [-7.92, 3.55, 38.98], [-5.69, 2.39, 37.0], [-5.79, 4.72, 34.67], [-7.91, 3.5, 35.28], [-5.98, 2.15, 33.1], [-3.59, 1.14, 42.74], [-5.76, 7.14, 42.74], [-3.59, 5.93, 40.98], [-3.59, 1.14, 38.96], [-5.76, 7.14, 38.98], [-3.52, 5.91, 36.97], [-3.63, 1.17, 34.77], [-5.74, 7.09, 35.37], [-3.68, 6.09, 32.94], [-7.92, 1.14, 42.74], [-10.09, 7.14, 42.74], [-7.92, 5.93, 40.98], [-7.92, 1.14, 38.96], [-10.09, 7.14, 38.98], [-7.94, 5.91, 37.02], [-7.92, 1.04, 34.91], [-10.11, 7.1, 35.18], [-8.06, 5.78, 32.89]], "relaxed_positions_A": [[-3.89, 5.08, 7.66], [-5.52, 4.68, 9.21], [-4.56, 0.26, 9.0], [-0.68, 6.42, 9.28], [-6.24, 2.6, 9.44], [-2.19, 4.09, 9.64], [-0.87, 1.14, 10.78], [-3.09, 1.67, 10.94], [-4.25, 5.56, 11.1], [-6.51, 6.02, 11.49], [-5.11, 3.18, 12.43], [-1.22, 4.41, 12.66], [-0.13, 0.83, 13.0], [-2.72, 6.82, 13.15], [-1.36, 2.46, 14.13], [-3.59, 1.97, 14.52], [-4.71, 5.2, 14.54], [-0.43, 4.71, 14.92], [-5.58, 0.37, 15.86], [-1.68, 6.35, 16.04], [-0.59, 2.76, 16.4], [-3.19, 3.96, 16.57], [-1.83, 1.12, 17.51], [-4.06, 1.62, 17.9], [-5.18, 5.56, 17.92], [-0.9, 6.05, 18.31], [-6.05, 3.22, 19.25], [-2.15, 4.41, 19.42], [-1.06, 0.83, 19.78], [-3.66, 6.8, 19.95], [-2.3, 2.46, 20.89], [-4.53, 1.97, 21.28], [-5.65, 5.2, 21.3], [-1.37, 4.71, 21.69], [-0.02, 0.37, 22.63], [-2.62, 6.35, 22.8], [-1.53, 2.76, 23.16], [-4.13, 3.96, 23.33], [-2.77, 1.12, 24.27], [-5.0, 1.62, 24.66], [-6.12, 5.56, 24.68], [-1.84, 6.05, 25.07], [-0.45, 3.24, 26.05], [-3.09, 4.49, 26.18], [-2.0, 0.83, 26.61], [-4.65, 6.82, 26.68], [-3.27, 2.6, 27.39], [-5.3, 1.97, 28.26], [-0.05, 5.13, 28.32], [-1.89, 4.18, 29.22], [-0.95, 0.53, 29.35], [-3.11, 6.03, 30.07], [-2.69, 2.54, 30.55], [-5.22, 4.17, 30.09], [-4.33, 0.92, 30.15], [-5.93, 7.04, 31.45], [-10.39, 5.08, 7.66], [-12.02, 4.68, 9.21], [-11.06, 0.26, 9.0], [-7.17, 6.42, 9.28], [-12.74, 2.6, 9.44], [-8.69, 4.09, 9.64], [-7.37, 1.14, 10.78], [-9.59, 1.67, 10.94], [-10.75, 5.56, 11.1], [-0.01, 6.02, 11.49], [-11.61, 3.18, 12.43], [-7.72, 4.41, 12.66], [-6.62, 0.83, 13.0], [-9.22, 6.82, 13.15], [-7.86, 2.46, 14.13], [-10.08, 1.97, 14.52], [-11.2, 5.2, 14.54], [-6.93, 4.71, 14.92], [-12.07, 0.37, 15.86], [-8.18, 6.35, 16.04], [-7.08, 2.76, 16.4], [-9.68, 3.96, 16.57], [-8.33, 1.12, 17.51], [-10.55, 1.62, 17.9], [-11.67, 5.56, 17.92], [-7.4, 6.05, 18.31], [-12.54, 3.22, 19.25], [-8.65, 4.41, 19.42], [-7.55, 0.83, 19.78], [-10.15, 6.8, 19.95], [-8.8, 2.46, 20.89], [-11.02, 1.97, 21.28], [-12.14, 5.2, 21.3], [-7.87, 4.71, 21.69], [-6.52, 0.37, 22.63], [-9.12, 6.35, 22.8], [-8.02, 2.76, 23.16], [-10.62, 3.96, 23.33], [-9.27, 1.12, 24.27], [-11.49, 1.62, 24.66], [-12.61, 5.56, 24.68], [-8.34, 6.05, 25.07], [-7.03, 3.29, 26.13], [-9.61, 4.37, 25.98], [-8.42, 0.82, 26.47], [-10.99, 6.72, 26.67], [-9.58, 2.56, 27.65], [-11.83, 1.87, 27.99], [-6.59, 5.4, 28.14], [-8.29, 4.1, 29.05], [-7.77, 0.83, 29.37], [-9.76, 6.03, 29.25], [-7.8, 3.35, 31.27], [-11.12, 3.74, 29.88], [-10.12, 7.07, 31.21], [-12.14, 1.27, 31.37], [-10.06, 4.71, 42.69], [-12.23, 3.54, 42.69], [-10.06, 2.34, 40.93], [-10.06, 4.71, 38.91], [-12.23, 3.54, 38.92], [-10.06, 2.34, 36.98], [-10.05, 4.66, 34.76], [-12.23, 3.56, 35.02], [-9.97, 2.16, 32.99], [-1.4, 4.71, 42.69], [-3.57, 3.54, 42.69], [-1.4, 2.34, 40.93], [-1.4, 4.71, 38.91], [-3.57, 3.54, 38.92], [-1.42, 2.34, 36.93], [-1.4, 4.72, 34.56], [-3.56, 3.58, 35.05], [-1.22, 2.29, 32.91], [-12.23, 1.13, 42.69], [-1.4, 7.13, 42.69], [-12.22, 5.92, 40.93], [-12.23, 1.13, 38.91], [-1.4, 7.13, 38.92], [-12.25, 5.9, 36.96], [-12.21, 1.14, 35.06], [-1.4, -0.02, 34.9], [-12.14, 6.11, 33.04], [-5.73, 4.71, 42.69], [-7.9, 3.54, 42.69], [-5.73, 2.34, 40.93], [-5.73, 4.71, 38.91], [-7.9, 3.54, 38.92], [-5.72, 2.36, 36.94], [-5.74, 4.71, 34.59], [-7.88, 3.51, 35.17], [-5.93, 2.13, 33.01], [-3.57, 1.13, 42.69], [-5.73, 7.13, 42.69], [-3.56, 5.92, 40.93], [-3.57, 1.13, 38.91], [-5.73, 7.13, 38.92], [-3.52, 5.93, 36.91], [-3.59, 1.17, 34.66], [-5.72, 7.1, 35.26], [-3.62, 6.08, 32.87], [-7.9, 1.13, 42.69], [-10.06, 7.13, 42.69], [-7.89, 5.92, 40.93], [-7.9, 1.13, 38.91], [-10.06, 7.13, 38.92], [-7.91, 5.91, 36.97], [-7.9, 1.05, 34.83], [-10.06, 7.09, 35.16], [-8.03, 5.79, 32.8]], "largest_force_eV_per_A": 0.046}, "notes_on_the_results": {"warnings": ["NdCuS₂'s bare levels, and so the dipole, are those of its partly filled plane, and may be far from a real surface's. So may the line-up, where the crystals hardly bond.", "The joined cell has rearranged, moving an atom of S in NdCuS₂ by 1.9 Å, and another search could end elsewhere.", "The crystals have begun to react or mix, and the values include that. These atoms have lost at least half of their shortest bonds to their own crystal, and are bonded to the other: 1 S of NdCuS₂ (from Cu to Y)."]}, "run_times": ["structure search with the learned potential PET-MAD and D3 (166 atoms): 253 s on 16 vCPUs (AMD EPYC).", "r²SCAN+rVV10 potentials and edges of a bulk crystal in our DFT code (16 atoms): 11 s on 16 vCPUs (Intel Xeon).", "HSE06 band edges of a bulk crystal in our DFT code (16 atoms): 49 s on 16 vCPUs (Intel Xeon).", "r²SCAN+rVV10 relaxation of a slab in our DFT code, 3 runs (112 to 166 atoms): 569 to 1,063 s each on 16 vCPUs (Intel Xeon).", "r²SCAN+rVV10 single point of a slab in our DFT code, 2 runs (166 atoms): 622 to 811 s each on 60 vCPUs (Intel Xeon).", "r²SCAN+rVV10 single point of a slab in our DFT code (112 atoms): 351 s on 16 vCPUs (AMD EPYC).", "r²SCAN+rVV10 relaxation of a slab in our DFT code, 2 runs (54 atoms): 137 to 221 s each on 16 vCPUs (AMD EPYC, Intel Xeon).", "r²SCAN+rVV10 single point of a slab in our DFT code, 2 runs (54 atoms): 367 to 423 s each on 16 vCPUs (AMD EPYC, Intel Xeon)."]}